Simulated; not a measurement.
{"property": "nucleation of a metal on a surface: a small cluster, flat against heaped", "metal": "Re", "atoms": 6, "substrate": "bare GaN(10-10)", "series": ["Re clusters on bare GaN(10-10), by the number of atoms", "Clusters of 6 atoms on bare GaN(10-10), by the metal", "Clusters of 6 Re atoms, by the substrate"], "slab": "The slab was cut from the bulk crystal, with 4 bilayers and a bare, relaxed back. The lowest 2 are held. Its cell has 96 atoms.", "method": "Plane-wave PAW DFT, with a dipole correction, a 2×2 k-mesh and 0.03 eV of Gaussian smearing, from which the energies are extrapolated to none. r²SCAN+rVV10 (cutoff 510 eV) chose the structures. PBEsol (510 eV) and rev-vdW-DF2 (510 eV) relaxed those again wherever they give a value, with no wider search. All are on r²SCAN+rVV10's lattice. HSE06+D3(BJ) (510 eV) gives single points on r²SCAN+rVV10's structures. In the DFT code each final energy had a search for lower electronic states with collinear spins, which doesn't try every magnetic order. There is no spin–orbit, zero-point or thermal term, and no vibrations were calculated. The free atom is in each method's lowest state, which needn't be the real atom's.", "search": "The learned potentials PET-MAD-S v1.6.0 and PET-OMat-S v1.0.0 (with D3) and a third one relaxed 570 random, grown and altered starts, and any that split or came within 4.3 Å of its periodic image was dropped. r²SCAN+rVV10 at 450 eV on a 1×1 k-mesh shifted off Γ began to relax 26 of their low structures, and went on with 9, of which 4 had the full settings. A potential also chose some of the relaxations' steps, but every structure here ends on DFT's own forces (at most 0.06 eV/Å, or 0.08 in the other relaxed methods).", "definitions": "A cluster is heaped if an atom sits on top of others, or stands over 1.2 Å above one and clearly further from the slab, so an upright one counts. Any other is called flat, and can be tilted, puckered or even three-dimensional. Either may be a saddle. One under which a bond of the slab has parted counts apart, as reacted. Reactions, alloying and defects weren't searched for. But for their difference, the energies are of the lower of flat and heaped, and a positive binding is a gain.", "known_errors": "This method missed our own marks against measurements. In r²SCAN+rVV10, dimers' binding on metals had a median error of 47% (0.09 eV; always guessing the measured median gives 34%), too strong in 6 of 14, with the right sign in 10 of 11 changes over 0.1 eV. Lone atoms' binding, nearly all on metals, had a median error of 26% (0.53 eV; always guessing the measured median gives 15%), too strong in 21 of 26, with the right sign in 48 of 62 changes over 0.1 eV. Whether the flat cluster of six is the lower gave the observed wetting in 50 of 59 pairs, and wrongly said 'wets' in 9 and 'does not wet' in 0, while guessing that metals alone are wetted gets 50. No nitride, silica or passivated face was among these. A search of twice the effort from another seed, on 25 random pairs of this sort, ended over 0.1 eV lower for 8 of 129 structures and as much higher for 1 (by at most 1.2 eV, or 11% of that one's binding against free atoms). It found 6 forms that the first hadn't, and missed 3. With a denser mesh (and a metal one layer thicker) or a wider sheet, the binding per atom of 12 clusters of four against free atoms moved by at most 0.09 eV (2%). Heaped less flat moved by at most 0.11 eV (10% of its mean size), but for one case whose new search missed the lowest heap, by 2.0 eV.", "doubts": ["Some of these results are doubtful; see the notes after them."], "note": "Its flat form's atoms differ in height by 0.8 Å, so that form isn't a level layer.", "energies_eV": {"heaped less flat, for the whole cluster (positive if flat is lower)": {"r²SCAN+rVV10": 0.78, "PBEsol": 0.38, "rev-vdW-DF2": 0.37, "HSE06+D3(BJ)": 0.93}, "binding per atom, against lone adatoms": {"r²SCAN+rVV10": 2.28, "PBEsol": 2.25, "rev-vdW-DF2": 2.08, "HSE06+D3(BJ)": 2.3}, "binding of the last atom, against a lone adatom": {"r²SCAN+rVV10": 3.65, "PBEsol": 3.88, "rev-vdW-DF2": 3.55}, "energy per atom over the bulk metal": {"r²SCAN+rVV10": 2.42, "PBEsol": 2.53, "rev-vdW-DF2": 2.32}, "binding per atom, against free atoms": {"r²SCAN+rVV10": 5.54, "PBEsol": 6.25, "rev-vdW-DF2": 5.76, "HSE06+D3(BJ)": 5.16}, "binding against two clusters, of 4 and 2 atoms": {"r²SCAN+rVV10": 4.0, "PBEsol": 4.23, "rev-vdW-DF2": 3.83, "HSE06+D3(BJ)": 4.46}, "binding against two clusters, of 3 and 3 atoms": {"r²SCAN+rVV10": 4.71, "PBEsol": 5.05, "rev-vdW-DF2": 4.82}}, "agreement_on_the_sign": {"heaped less flat, for the whole cluster (positive if flat is lower)": "all 4 methods agree", "binding per atom, against lone adatoms": "all 4 methods agree"}, "reacted_over_the_lowest_intact_in_r²SCAN+rVV10_eV": -0.08, "structures_in_r²SCAN+rVV10": {"surface_cell_ang": [[10.85, 0.0], [-4.94, 9.09]], "flat": {"shape": "three-dimensional", "raised_atoms": 0, "distances_between_neighbours_ang": [2.23, 2.25, 2.28, 2.48, 2.49, 2.52, 2.53, 3.04, 3.06], "each_atom's_nearest_in_the_slab_ang": ["N 1.98", "Ga 2.62", "N 1.96", "N 1.91", "N 1.95", "Ga 2.53"], "heights_over_the_clean_slab's_highest_atom_but_H_ang": [1.94, 2.51, 1.95, 1.71, 1.73, 2.52], "largest_move_of_a_slab_atom_but_H_ang": 0.53, "bader_charge_e": 1.29, "atoms'_Hirshfeld_moments_muB": [-1.2, -0.7, 0.9, -0.3, 0.9, 0.3], "moment_of_the_cell_muB": 0.0, "highest_filled_and_lowest_empty_level_on_the_mesh_from_the_vacuum_eV": [-4.91, -4.44], "binding_within_the_cluster_lifted_off_and_frozen_eV": 19.6, "binding_of_that_frozen_cluster_to_the_slab_eV": 13.65, "distance_to_its_periodic_image_ang": 5.6, "atoms_from_its_middle_ang": ["Re -0.03 2.67 -0.12", "Re 0.74 0.39 0.45", "Re -2.01 1.61 -0.11", "Re 2.27 -1.46 -0.35", "Re 0.30 -2.52 -0.33", "Re -1.27 -0.70 0.46"], "nearest_slab_atoms_ang": ["N 2.64 -1.39 -2.22", "N -0.07 -2.90 -2.21", "N -2.52 1.62 -2.00", "N 0.24 3.06 -2.04", "Ga -1.57 -0.24 -2.01", "Ga 1.19 1.24 -1.99", "Ga 3.64 -3.19 -1.82", "Ga 0.88 -4.67 -1.81", "Ga 0.96 -1.59 -3.15", "Ga -1.47 2.94 -2.96", "Ga 3.85 -0.07 -2.94"]}, "heaped": {"shape": "three-dimensional", "raised_atoms": 2, "distances_between_neighbours_ang": [2.24, 2.24, 2.32, 2.42, 2.43, 2.48, 2.51, 2.83, 2.98], "each_atom's_nearest_in_the_slab_ang": ["N 2.02", "N 1.95", "Ga 2.99", "N 2.06", "N 2.14", "Ga 3.66"], "heights_over_the_clean_slab's_highest_atom_but_H_ang": [1.88, 1.68, 2.98, 1.73, 1.75, 3.5], "largest_move_of_a_slab_atom_but_H_ang": 0.78, "bader_charge_e": 1.14, "atoms'_Hirshfeld_moments_muB": [0.4, 0.0, 1.0, -0.1, 0.3, 0.4], "moment_of_the_cell_muB": 2.0, "highest_filled_and_lowest_empty_level_on_the_mesh_from_the_vacuum_eV": [-4.35, -3.9], "binding_within_the_cluster_lifted_off_and_frozen_eV": 20.3, "binding_of_that_frozen_cluster_to_the_slab_eV": 12.18, "distance_to_its_periodic_image_ang": 6.1, "atoms_from_its_middle_ang": ["Re 0.15 1.80 -0.37", "Re -2.07 1.54 -0.57", "Re -1.25 -0.40 0.73", "Re 0.13 -2.08 -0.52", "Re 2.11 -1.03 -0.50", "Re 0.94 0.18 1.24"], "nearest_slab_atoms_ang": ["N -2.10 0.95 -2.44", "N 0.70 2.48 -2.19", "N 0.30 -3.49 -2.01", "N 3.14 -1.98 -2.13", "Ga -1.11 -0.73 -2.24", "Ga 1.58 0.68 -2.32", "Ga 1.39 -2.24 -3.12", "Ga -3.61 3.70 -1.79", "Ga -1.00 2.37 -3.19", "Ga -3.89 0.82 -3.14", "N 0.49 -0.52 -3.35", "Ga -1.35 -3.77 -3.03", "Ga 4.26 -0.68 -3.08"]}, "reacted": {"shape": "three-dimensional", "distances_between_neighbours_ang": [2.39, 2.41, 2.41, 2.45, 2.45, 2.46, 2.46, 2.48, 2.49, 2.49, 2.55, 2.69], "each_atom's_nearest_in_the_slab_ang": ["Ga 3.62", "N 2.05", "N 4.15", "N 1.90", "Ga 2.45", "N 2.03, N 2.20, N 2.29"], "heights_over_the_clean_slab's_highest_atom_but_H_ang": [2.91, 1.69, 3.7, 1.56, 2.61, 0.6], "slab_bonds_parted": {"Ga–Ga": 4, "Ga–N": 3}, "largest_move_of_a_slab_atom_but_H_ang": 3.54, "bader_charge_e": 1.73, "atoms'_Hirshfeld_moments_muB": [0.0, 0.0, 0.0, 0.0, 0.0, 0.0], "moment_of_the_cell_muB": 0.0, "highest_filled_and_lowest_empty_level_on_the_mesh_from_the_vacuum_eV": [-4.08, -3.38], "distance_to_its_periodic_image_ang": 7.7, "atoms_from_its_middle_ang": ["Re 1.54 0.12 0.73", "Re 0.02 1.65 -0.49", "Re -0.72 0.44 1.52", "Re -1.66 -0.14 -0.62", "Re -0.01 -1.68 0.44", "Re 0.84 -0.38 -1.58"], "nearest_slab_atoms_ang": ["N -2.83 -0.26 -2.11", "N 0.01 1.23 -2.50", "N 2.57 -0.42 -2.93", "N 0.05 -1.89 -3.11", "Ga 1.59 -3.30 -0.47", "Ga -1.44 -2.34 -1.98", "Ga -1.73 0.97 -3.22", "Ga -1.29 3.76 -1.91", "Ga 1.23 2.56 -3.16", "Ga 3.64 1.05 -2.38"]}}, "states_in_HSE06+D3(BJ)": {"flat": {"moment_of_the_cell_muB": 0.0, "highest_filled_and_lowest_empty_level_on_the_mesh_from_the_vacuum_eV": [-4.97, -4.16]}, "heaped": {"moment_of_the_cell_muB": 2.0, "highest_filled_and_lowest_empty_level_on_the_mesh_from_the_vacuum_eV": [-4.41, -3.48]}, "clean slab": {"band_edges_from_the_vacuum_on_a_2x2_mesh_through_Gamma_eV": [-6.27, -3.46]}, "D3's_part_of_heaped_less_flat_which_can_jump_with_coordination_eV": 0.41}, "lone_adatom": {"binding_against_the_free_atom_eV": {"r²SCAN+rVV10": 3.26, "PBEsol": 4.0, "rev-vdW-DF2": 3.68, "HSE06+D3(BJ)": 2.86}, "in_r²SCAN+rVV10": {"each_atom's_nearest_in_the_slab_ang": ["N 1.88, N 1.88"], "heights_over_the_clean_slab's_highest_atom_but_H_ang": [1.1], "largest_move_of_a_slab_atom_but_H_ang": 0.64, "bader_charge_e": 0.79, "atoms'_Hirshfeld_moments_muB": [0.9], "moment_of_the_cell_muB": 1.0, "highest_filled_and_lowest_empty_level_on_the_mesh_from_the_vacuum_eV": [-5.08, -4.2]}}, "free_atom's_unpaired_electrons": {"r²SCAN+rVV10": 5.0, "PBEsol": 5.0, "rev-vdW-DF2": 5.0, "HSE06+D3(BJ)": 5.0}, "bulk_metal_cohesive_energy_eV": {"r²SCAN+rVV10": 7.96, "PBEsol": 8.79, "rev-vdW-DF2": 8.08}, "clean_slab_in_r²SCAN+rVV10": {"band_edges_from_the_vacuum_on_a_2x2_mesh_through_Gamma_eV": [-5.87, -3.91]}, "other_runs": "Those of the lone adatom, the clean slab and the other references are in this pair's record of two atoms, and each smaller cluster's in its own.", "notes_on_the_results": {"doubts": ["With 5 and 6 Re a learned potential gave a lower structure that came too near its periodic image, such as an endless chain, so a larger cell may hold a lower and longer shape.", "With 1, 2 and 6 Re a reacted structure lies lower in r²SCAN+rVV10, so the intact ones that the energies use are only metastable.", "The program questioned the state or energy of the flat cluster of 5 in PBEsol (unconfirmed_state), the flat cluster in HSE06+D3(BJ) (dispersion_reference_change) and the heaped cluster in HSE06+D3(BJ) (dispersion_reference_change)."]}, "run_times": ["relaxations with a learned potential, and not DFT, 5 runs (102 atoms): 1 to 22 s each on one shared H100.", "search for a cluster's structures on the learned potential PET-MAD-S v1.6.0 (102 atoms): 759 s on 8 vCPUs (AMD EPYC).", "search for a cluster's structures on the learned potential PET-OMat-S v1.0.0 (102 atoms): 827 s on 8 vCPUs (AMD EPYC).", "r²SCAN+rVV10 points of a first look at a cluster, in the DFT code, 14 runs (102 atoms): 17 to 23 s each on one H100.", "r²SCAN+rVV10 points of a first look at a cluster (first steps chosen on PET-OMat-S v1.0.0, corrected to them), in the DFT code, 7 runs (102 atoms): 25 to 30 s each on one H100.", "r²SCAN+rVV10 points of a first look at a cluster (first steps chosen on PET-MAD-S v1.6.0, corrected to them), in the DFT code, 5 runs (102 atoms): 26 to 34 s each on one H100.", "r²SCAN+rVV10 points that relax a cluster, in the DFT code, 4 runs (102 atoms): 13 to 18 s each on one H100.", "r²SCAN+rVV10 points that relax a cluster (first steps chosen on PET-OMat-S v1.0.0, corrected to them), in the DFT code, 4 runs (102 atoms): 20 to 64 s each on one H100.", "r²SCAN+rVV10 points that relax a cluster (first steps chosen on PET-MAD-S v1.6.0, corrected to them), in the DFT code (102 atoms): 43 s on one H100.", "r²SCAN+rVV10 points that relax a cluster, with the search for lower states, in the DFT code, 3 runs (102 atoms): 32 to 44 s each on one H100.", "r²SCAN+rVV10 points that relax a cluster, with the search for lower states (first steps chosen on PET-OMat-S v1.0.0, corrected to them), in the DFT code (102 atoms): 87 s on one H100.", "PBEsol points that relax a cluster, with the search for lower states (first steps chosen on PET-OMat-S v1.0.0, corrected to them), in the DFT code (102 atoms): 32 s on one H100.", "rev-vdW-DF2 points that relax a cluster, with the search for lower states (first steps chosen on PET-OMat-S v1.0.0, corrected to them), in the DFT code (102 atoms): 38 s on one H100.", "HSE06+D3(BJ) single point of a cluster on its slab, with the search for lower states, in the DFT code, 2 runs (102 atoms): 88 to 120 s each on one H100.", "r²SCAN+rVV10 single points of a cluster lifted off its slab, with the search for lower states, in the DFT code, 2 runs (6 atoms): 22 to 26 s each on one H100.", "PBEsol points that relax a cluster, with the search for lower states, in the DFT code (102 atoms): 22 s on one H100.", "rev-vdW-DF2 points that relax a cluster, with the search for lower states, in the DFT code (102 atoms): 28 s on one H100."]}